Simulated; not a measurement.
{"formula": "K3RuO5", "space_group": "P3_121", "property": "magnetic ground state among collinear orders", "method": {"name": "r²SCAN", "program": "dft", "known_error": "On insulators without a U in our tests, it told rightly whether a magnet has a net moment or is an antiferromagnet in 124 of 135, missed measured ordered moments by 0.4 μB on average, and gave an order to 9 of 22 that really have none. Its competing phases and elements may have used any of our builds. Put on one zero, their energies agreed within 0.13 meV per atom in nine of ten, but about one magnetic run in fifty ended in another state."}, "notes": ["The moments are spins alone, and a site's is that within a sphere whose radius is about 0.4 of its atom's shortest bond. That holds only a third to three quarters of a 4d or 5d ion's spin.", "A label such as O2 counts that element's sites, in the structure's order."], "caution": "Some of these results are doubtful; see the notes after them.", "structure": {"cell": {"a": 6.061, "c": 14.481}, "sites": [["K", "3a", 0.2798, 0, "1/3"], ["K", "6c", 0.0883, 0.3711, 0.9171], ["Ru", "3b", 0.3848, 0, "5/6"], ["O", "3b", 0.6745, 0, "5/6"], ["O", "6c", 0.1581, 0.8449, 0.9248], ["O", "6c", 0.2085, 0.6999, 0.7665]], "relaxed_in": "r²SCAN", "starting_structure": "a guess, made by putting other elements into another crystal's structure, and relaxing or resizing it with learned potentials"}, "values": {"magnetic_order": "ferrimagnetic", "kind_of_order_is_decided_in_this_method": false, "net_moment_μB_per_formula_unit": 0.33, "magnetisation_T": 0.025, "site_moments_μB": {"Ru": [0.42, -0.42], "O2": [0.04, -0.04], "O3": [0.12, -0.12]}, "list_of_orders": [{"order": "spins opposed in all of the Ru–Ru pairs at 5.83 Å, none at 6.06 Å and all at 6.29 Å", "energy_meV_per_magnetic_atom": -0.9}, {"order": "the ground state's order (spins opposed in 2/3 of the Ru–Ru pairs at 5.83 Å, none at 6.06 Å and 2/3 at 6.29 Å)", "energy_meV_per_magnetic_atom": -0.6}, {"order": "parallel spins", "energy_meV_per_magnetic_atom": 0}, {"order": "spins opposed in 2/3 of the Ru–Ru pairs at 5.83 Å, 2/3 at 6.06 Å and none at 6.29 Å", "energy_meV_per_magnetic_atom": 1.2}]}, "ground_state": {"method": "r²SCAN", "program": "dft", "energy_above_hull_meV_per_atom": 7}, "notes_on_the_results": {"notes": ["By their coarse meshes of k-points, the list's energies can be several meV off.", "The magnetic order is undecided, since the lowest states are too close to rank with confidence. One of them has opposed spins and no net moment, and the values are for another. Spins are opposed in 2/3 of the Ru–Ru pairs at 5.83 Å and in none at 6.06 Å.", "No state is clearly lower than this one, of those found from eight collinear starts. The list's distances and energies, per Ru, are from rougher runs with fewer k-points, on the structure relaxed from parallel spins. With the full k-points, and relaxed only where that promised a gain, this state lies 0.6 meV per Ru below parallel spins. Relaxing this order promised next to no gain, so its structure is the one to which the parallel start relaxed. In the rougher runs, an opposed order at −0.9 meV per Ru has a gap in r²SCAN that is 0.05 eV wider than parallel spins'. The list leaves out further states, from +1.2 up.", "Without a U, the gap in r²SCAN of a compound with moments on an open d shell can be several times too narrow.", "The ground state leaves out spin–orbit coupling, which is strong on Ru, and can change or remove the moments, and with them the order and any gap."]}}